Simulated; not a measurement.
{"series": "Single impacts of Ar at 25 eV on Si(100)-(2×1), with one Cl on each dimer atom, after 6.8 exchanges per nm² of Cl for F, along the normal", "what_changes": "the aim", "about": "These values are gathered from the members' own records, and the series may have further members that aren't given here. A pair of members is compared in the methods that have both. The methods disagree on it if two put it in opposite orders, each by more than any stated margin, and it's otherwise too close to tell if one is within that margin. Signs are counted likewise. A percentage is null where the mean size is within the margin. Agreement between methods doesn't show that they're right.", "quantities": [{"quantity": "the share of its energy that the projectile takes away, in %", "methods_and_checks": ["Each value is from one trajectory of a neutral atom into a slab at rest, by Born–Oppenheimer dynamics in VASP in the functional that is named. It hasn't been checked against measurements. The periodic cells are small, which can change what leaves and the damage. Such cells were tested against much larger ones with Ar, on a learned potential. Where either cell lost an atom off its top, both lost as many in about 70%. The counts of broken bonds differed by 28% of their mean. Bonds are judged by distance."], "members": [{"member": "a point 0.1 Å from the highest Si atom", "note": "In r²SCAN: The Ar is reflected, and keeps 0.75 eV (3.0% of its energy). Nothing else leaves within 389 fs. Once relaxed, atoms of the slab that have moved by over 1 Å: 1 F (it began 1.5 Å above the host's top). The furthest move is 7.47 Å. Bonds between its remaining atoms that are broken: 1 Si–F and 1 Si–Si. New ones: 2 Si–F (1.76 to 1.77 Å).", "r²SCAN": 3.0}, {"member": "point 1 of an evenly scattered sequence", "note": "In r²SCAN: The Ar is still trapped at the end, and once relaxed lies 2.7 Å beneath the host's top, 2.87 Å from the nearest Si. Nothing leaves within 565 fs. Once relaxed, atoms of the slab that have moved by over 1 Å: 3 Si (the deepest began 3.8 Å beneath the host's top). The furthest move is 2.12 Å. Bonds between its remaining atoms that are broken: 2 Si–Si. New ones: 2 Si–Si (2.75 Å). Its own record lists a doubt.", "r²SCAN": 0.0}]}, {"quantity": "the projectile's greatest depth beneath the host's highest atom, in Å", "methods_and_checks": ["Each value is from one trajectory of a neutral atom into a slab at rest, by Born–Oppenheimer dynamics in VASP in the functional that is named. It hasn't been checked against measurements."], "members": [{"member": "a point 0.1 Å from the highest Si atom", "r²SCAN": -0.94}, {"member": "point 1 of an evenly scattered sequence", "note": "Its own record lists a doubt.", "r²SCAN": 3.94}]}, {"quantity": "the greatest kinetic energy of any of the slab's atoms, in eV", "methods_and_checks": ["Each value is from one trajectory of a neutral atom into a slab at rest, by Born–Oppenheimer dynamics in VASP in the functional that is named. It hasn't been checked against measurements."], "members": [{"member": "a point 0.1 Å from the highest Si atom", "r²SCAN": 14.49}, {"member": "point 1 of an evenly scattered sequence", "note": "Its own record lists a doubt.", "r²SCAN": 3.66}]}, {"quantity": "the potential energy at the step with the greatest force on the projectile, in eV", "methods_and_checks": ["Single points in VASP on structures from one r²SCAN trajectory for each member, counted from the slab at rest and the projectile far away. All the methods share those structures, and what an impact leaves is partly chance, so their agreement doesn't make a jump between members a trend. No such energy has been checked against a measurement."], "members": [{"member": "a point 0.1 Å from the highest Si atom", "r²SCAN": 8.44, "r²SCAN+rVV10": 8.33, "PBEsol": 8.01, "RPBE": 8.77}, {"member": "point 1 of an evenly scattered sequence", "note": "Its own record lists a doubt.", "r²SCAN": 10.25, "r²SCAN+rVV10": 10.04, "PBEsol": 9.3, "RPBE": 10.71}], "agreement": {"margin": 0.2, "all methods": {"on_each_member's_sign": {"agree": 2, "disagree": 0}, "on_each_pair's_order": {"agree": 1, "disagree": 0}}, "r²SCAN+rVV10 against r²SCAN": {"on_each_member's_sign": {"agree": 2, "disagree": 0}, "on_each_pair's_order": {"agree": 1, "disagree": 0}, "mean_difference": -0.16, "mean_absolute_difference_as_percent_of_the_mean_size": 1.7, "mean_absolute_difference_in_changes_between_members_as_percent_of_their_mean_size": 5.5}, "PBEsol against r²SCAN": {"on_each_member's_sign": {"agree": 2, "disagree": 0}, "on_each_pair's_order": {"agree": 1, "disagree": 0}, "mean_difference": -0.69, "mean_absolute_difference_as_percent_of_the_mean_size": 7.4, "mean_absolute_difference_in_changes_between_members_as_percent_of_their_mean_size": 28.7}, "RPBE against r²SCAN": {"on_each_member's_sign": {"agree": 2, "disagree": 0}, "on_each_pair's_order": {"agree": 1, "disagree": 0}, "mean_difference": 0.395, "mean_absolute_difference_as_percent_of_the_mean_size": 4.2, "mean_absolute_difference_in_changes_between_members_as_percent_of_their_mean_size": 7.2}}}, {"quantity": "the lasting energy of the relaxed slab and of all that left it, in eV", "methods_and_checks": ["Single points in VASP on structures from one r²SCAN trajectory for each member, counted from the slab at rest and the projectile far away. All the methods share those structures, and what an impact leaves is partly chance, so their agreement doesn't make a jump between members a trend. No such energy has been checked against a measurement. The periodic cells are small, which can change what leaves and the damage. Such cells were tested against much larger ones with Ar, on a learned potential. Where either cell lost an atom off its top, both lost as many in about 70%. The counts of broken bonds differed by 28% of their mean. Bonds are judged by distance."], "members": [{"member": "a point 0.1 Å from the highest Si atom", "note": "One k-point couples the damage to its periodic images, so each method's value includes +0.18 eV, by which a shifted 2×2 mesh changes r²SCAN's on the same structures.", "r²SCAN": 3.25, "r²SCAN+rVV10": 3.21, "PBEsol": 2.93, "RPBE": 3.24}, {"member": "point 1 of an evenly scattered sequence", "note": "One k-point couples the damage to its periodic images, so each method's value includes +0.55 eV, by which a shifted 2×2 mesh changes r²SCAN's on the same structures. Its own record lists a doubt.", "r²SCAN": 7.9, "r²SCAN+rVV10": 7.73, "PBEsol": 6.85, "RPBE": 7.71}], "agreement": {"margin": 0.3, "all methods": {"on_each_member's_sign": {"agree": 2, "disagree": 0}, "on_each_pair's_order": {"agree": 1, "disagree": 0}}, "r²SCAN+rVV10 against r²SCAN": {"on_each_member's_sign": {"agree": 2, "disagree": 0}, "on_each_pair's_order": {"agree": 1, "disagree": 0}, "mean_difference": -0.105, "mean_absolute_difference_as_percent_of_the_mean_size": 1.9, "mean_absolute_difference_in_changes_between_members_as_percent_of_their_mean_size": 2.8}, "PBEsol against r²SCAN": {"on_each_member's_sign": {"agree": 2, "disagree": 0}, "on_each_pair's_order": {"agree": 1, "disagree": 0}, "mean_difference": -0.685, "mean_absolute_difference_as_percent_of_the_mean_size": 12.3, "mean_absolute_difference_in_changes_between_members_as_percent_of_their_mean_size": 15.7}, "RPBE against r²SCAN": {"on_each_member's_sign": {"agree": 2, "disagree": 0}, "on_each_pair's_order": {"agree": 1, "disagree": 0}, "mean_difference": -0.1, "mean_absolute_difference_as_percent_of_the_mean_size": 1.8, "mean_absolute_difference_in_changes_between_members_as_percent_of_their_mean_size": 3.9}}}]}